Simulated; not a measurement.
{"series": "Pairs of F on a site of C with a defect on a site of Si in 4H-SiC, at the charge +2", "what_changes": "the partner", "about": "These values are gathered from the members' own records, and the series may have further members that aren't given here. A pair of members is compared in the methods that have both. The methods disagree on it if two put it in opposite orders, each by more than any stated margin, and it's otherwise too close to tell if one is within that margin. Signs are counted likewise. A percentage is null where the mean size is within the margin. Agreement between methods doesn't show that they're right.", "quantities": [{"quantity": "the relaxation volume with the Fermi level tied to the conduction band's edge, in Å³", "methods_and_checks": ["Plane-wave PAW DFT, from supercells' stresses, with each method on its own lattice. Against measurements, and as a share of their mean size, HSE06 missed the volumes of 12 dopants in Si, Ge, GaAs and diamond by 20% on average, the pressure shifts of 16 levels in Si, Ge, GaAs and InP by 19%, and the traceless dipoles of 6 defects in Si and diamond by 26%, with every clear sign right. Most of those levels' shifts are largely the band's own. No other host was checked, and so no oxide or nitride."], "members": [{"member": "Al on a site of Si", "HSE06": 7.3, "DD-r²SCAN": 7.3, "r²SCAN": 7.4}, {"member": "As on a site of Si", "HSE06": 8.0, "DD-r²SCAN": 8.2, "r²SCAN": 8.5}, {"member": "B on a site of Si", "HSE06": -1.7, "DD-r²SCAN": -1.6, "r²SCAN": -1.6}, {"member": "C on a site of Si", "HSE06": -3.0, "DD-r²SCAN": -2.8, "r²SCAN": -2.8}, {"member": "Ga on a site of Si", "HSE06": 8.0, "DD-r²SCAN": 7.9, "r²SCAN": 8.1}, {"member": "P on a site of Si", "HSE06": 4.6, "DD-r²SCAN": 4.8, "r²SCAN": 5.0}, {"member": "Sc on a site of Si", "HSE06": 11.6, "DD-r²SCAN": 11.8, "r²SCAN": 11.9}, {"member": "vanadium on a site of Si", "HSE06": 8.8, "DD-r²SCAN": 9.0, "r²SCAN": 8.9}], "agreement": {"margin": 0.7, "all methods": {"on_each_member's_sign": {"agree": 8, "disagree": 0}, "on_each_pair's_order": {"agree": 24, "disagree": 0, "too_close_to_tell": 4}}, "DD-r²SCAN against HSE06": {"on_each_member's_sign": {"agree": 8, "disagree": 0}, "on_each_pair's_order": {"agree": 25, "disagree": 0, "too_close_to_tell": 3}, "mean_difference": 0.125, "mean_absolute_difference_as_percent_of_the_mean_size": 2.3, "mean_absolute_difference_in_changes_between_members_as_percent_of_their_mean_size": 2.1}, "r²SCAN against HSE06": {"on_each_member's_sign": {"agree": 8, "disagree": 0}, "on_each_pair's_order": {"agree": 24, "disagree": 0, "too_close_to_tell": 4}, "mean_difference": 0.225, "mean_absolute_difference_as_percent_of_the_mean_size": 3.4, "mean_absolute_difference_in_changes_between_members_as_percent_of_their_mean_size": 3.0}}}]}